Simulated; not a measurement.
{"formula": "Zr2PtAu", "space_group": "P2_1/m", "property": "plasma frequency and Fermi velocity", "method": {"name": "r²SCAN", "program": "The DFT code and BoltzTraP2 26.3.1", "known_error": "In our tests on 28 metals, its plasma frequencies missed the measured ones by 13% in the median and were mostly too high, most of all in the magnets Fe and FeSn, at 1.7 and 2.6 times the measured."}, "notes": ["BoltzTraP2 interpolated the bands from 944 irreducible k-points. The sums over the Fermi surface are at 300 K, without spin–orbit coupling. The plasma frequency is Drude's, unscreened. All electrons are taken to have one mean free path λ, which isn't calculated. Correlations that make electrons heavier are left out."], "values": {"plasma_frequency_eV": 3.71, "rms_fermi_velocity_1e5_m_per_s": 4.04, "resistivity_times_mean_free_path_1e-16_ohm_m2": 15.7, "lowest_plasma_frequency_eV": 2.7, "highest_plasma_frequency_eV": 4.41, "resistivity_times_mean_free_path_along_best_axis_1e-16_ohm_m2": 11.6, "resistivity_times_mean_free_path_along_worst_axis_1e-16_ohm_m2": 25.5}, "structure": {"cell": {"a": 5.544, "b": 4.313, "c": 7.032, "beta": 109.4}, "sites": [["Zr", "2e", 0.2094, 0.25, 0.4341], ["Zr", "2e", 0.226, 0.25, 0.9226], ["Pt", "2e", 0.6773, 0.25, 0.296], ["Au", "2e", 0.6849, 0.25, 0.7923]], "relaxed_in": "r²SCAN", "starting_structure": "a guess, made by putting other elements into another crystal's structure, and relaxing or resizing it with learned potentials"}, "ground_state": {"method": "r²SCAN", "program": "dft", "energy_above_hull_meV_per_atom": 13, "magnetic_order": "none"}, "notes_on_the_results": {"notes": ["The plasma frequency is 4.41 eV at 6° from c, 3.82 along b and 2.70 at 6° from the normal to the bc plane, with a root mean square of 3.71. On their own k-mesh, these sums have 0.64 states per eV and atom at the Fermi level.", "The resistivity times λ is 11.6 × 10⁻¹⁶ Ω m² at 7° from c, 15.2 along b and 25.5 at 7° from the normal to the bc plane, with a harmonic mean of 15.7."]}, "run_times": {"this_property": ["r²SCAN single point with band energies, 5 runs (8 atoms, 294 k-points): from 12 s (bands at 370 k-points) to 23 s (bands at 944 k-points) on 16 vCPUs, summing to 78 s.", "BoltzTraP2, band interpolation and Boltzmann transport, 3 runs (8 atoms): from 4 s (6 bands, 144 irreducible k-points) to 8 s (7 bands, 944 irreducible k-points) on 4 vCPUs (AMD EPYC), summing to 18 s.", "Together these used 22 vCPU-minutes."]}}